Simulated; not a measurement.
{"formula": "ScWC2", "space_group": "P6_3/mmc", "property": "Bader charges", "method": {"name": "r²SCAN, with Bader's analysis of the density", "program": "our DFT code", "known_error": "In our tests on over 100 crystals, our DFT code's and VASP's mean charges of an element differed by 0.01 e in the median, and by about 0.3 e at most, in perchlorates, where our DFT code's match a calculation with all the electrons."}, "notes": ["A Bader charge is not an oxidation state: in a salt it's usually smaller, and in an alloy it also counts how the atoms share the space.", "Our own script averages the atoms' charges, and gives any maximum of the density on a bond between two like atoms of a non-metal or metalloid to those atoms.", "Electrons between the atoms, as in an electride, count as an atom's unless the density has a maximum there.", "The values leave out spin–orbit coupling."], "caution": "The crystal's structure or ground state is in some doubt; see the notes after the results.", "values": {"mean_charges_e": {"Sc": 1.71, "W": 1.67, "C": -1.69}, "mean_basin_volumes_Å3": {"Sc": 8.7, "W": 11.8, "C": 11.9}}, "structure": {"cell": {"a": 3.106, "c": 10.598}, "sites": [["Sc", "2a", 0, 0, 0], ["W", "2c", "1/3", "2/3", 0.25], ["C", "4f", "1/3", "2/3", 0.6335]], "relaxed_in": "r²SCAN", "starting_structure": "a guess, made by putting other elements into another crystal's structure, and relaxing or resizing it with learned potentials"}, "ground_state": {"method": "r²SCAN", "program": "our DFT code", "energy_above_hull_meV_per_atom": 19, "magnetic_order": "none"}, "notes_on_the_results": {"notes": ["The remaining notes are on the crystal's structure and ground state.", "The crystal lies 19 meV per atom above another structure of this formula, one from our own calculations in space group R-3m."]}, "run_times": {"this_property": ["Our DFT code, r²SCAN single point with Bader charges (8 atoms, 1,280 k-points): 20 s on 4 vCPUs (Intel Xeon)."]}}